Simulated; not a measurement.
{"title": "H dissolved in Ni₃Si, between its sites and at its vacancies", "series": ["H in silicides, at vacancies", "H in silicides, between the sites", "Light impurities in Ni₃Si, at Ni vacancies", "Light impurities in Ni₃Si, at Si vacancies", "Light impurities in Ni₃Si, between the sites"], "method": "Plane-wave PAW DFT in VASP 6.6.1, in a neutral periodic cell of the ideal crystal, of fixed size, with no spin–orbit coupling. The supercells have no spin, though PBEsol tested the guest's main structures for a moment. The learned potentials PET-MAD-S 1.6 and PET-OMat-S 1.0 proposed structures and shaped the optimiser's steps, and give none of the values. r²SCAN relaxed them with quicker settings: a coarse 2×2×2 k-mesh, a smearing of 0.2 eV, a cutoff of 400 eV, and softer PAW datasets, some with fewer semicore shells. Those also gave the guest's force constants, by central differences with the host held still. Its final energies are single points at 500 eV, with the recommended or harder datasets, on a 6×6×6 mesh in the coarse mesh's density (Harris's energy), extrapolated from a smearing of 0.1 eV to none. For those each structure was given any symmetry that it had within 0.1 Å, and stretched to those datasets' lattice, which was relaxed at 800 eV. r²SCAN+rVV10, PBEsol and RPBE gave single points at those structures on the coarse mesh, stretched to each one's own lattice (for r²SCAN+rVV10 only to first order, by the pressure), and take r²SCAN's correction for the mesh and its force constants. Each relaxed its own gases and elements.", "search": "Each potential relaxed the guest from starts all over the crystal and within 2.8 Å of each vacancy, and shook the lowest forms. Forms with a neighbour of another element in the vacancy, and the guest at that neighbour's site, were also sought. r²SCAN screened the unlike low ones by single points, and relaxed the likeliest. A lower form can be missed, and the guest meets no other defect or guest. Twenty random cases were searched again, harder and from another seed but with the same potentials. They gave no lower interstitial, and one trap that was 0.04 eV lower. ", "definitions": "A solution energy is that of putting one guest atom in the crystal, in the lowest form found, and is positive where that costs energy. It's static unless it has the zero-point energies, of the guest and the gas alone. At a vacancy the guest may take the empty site or lie beside it, and the removed atom joins its own pure element (face-centred cubic Ni; diamond-cubic Si), so those energies are lower in a crystal that is poor in that element, and the sites are not for one equilibrium. A binding energy is that gained when an interstitial guest meets a vacancy that is already there. A solubility is the guests per host atom in equilibrium with 1 bar of each named gas, for an ideal gas and guests that don't meet. Above about −2 it only says how far the guest's activity must fall for the solution to be dilute, and any compound that the guest forms with the host would cap it. Values at a temperature count the guest's own harmonic vibrations and its equivalent places, but not the host's vibrations, expansion, melting or changes of phase, which can be worth a decade or two. A relaxation volume is the defect's swelling of the crystal at a fixed shape: the rise in the cell's pressure times its volume, over the bulk modulus for an even scaling of the perfect crystal. A free crystal's can differ much where the crystal is anisotropic or its atoms shift under pressure, and a small one even in sign. The strain energy is roughly what the even swelling would release, and hasn't been taken off.", "known_errors": "We found no sound measurement for this sort of guest and host, so these values are unchecked. In tests, a still finer mesh moved solution and binding energies by up to 0.07 eV (6%) in eight cases, harder datasets at 600 eV by up to 0.04 eV (1%) in six, and a self-consistent density moved five solution energies by up to 0.03 eV (1%). Seventeen metals' vacancies were within 3% of a second program's. The fine mesh's own correction can be 0.6 eV (20 to 60%), so the other methods, which borrow it, aren't wholly independent. The cell's size wasn't tested. Relaxation volumes come from the coarse mesh, and were up to 12% off for five interstitials, and probably about 20% for copper's vacancy, though one doubtful test gave 50%.", "host": {"name": "Ni₃Si", "structure": "Cu₃Au type", "space_group": "Pm-3m (221)", "r²SCAN lattice constants, Å": [3.466, 3.466, 3.466], "r²SCAN bulk modulus, under a uniform stretch with no relaxation, GPa": 239, "supercell": "108 sites, about 10 Å or more from their images", "formation energy, eV per atom": {"r²SCAN": -0.44, "r²SCAN+rVV10": -0.46, "PBEsol": -0.53, "RPBE": -0.43}, "r²SCAN mean Bader charges, e": {"Ni": -0.16, "Si": 0.47}}, "forms": {"as an interstitial": {"solution energy, eV": {"from H₂ gas": {"static": {"r²SCAN": -0.12, "r²SCAN+rVV10": -0.15, "PBEsol": -0.32, "RPBE": 0.04}, "with zero-point energies": {"r²SCAN": -0.07, "r²SCAN+rVV10": -0.1, "PBEsol": -0.26, "RPBE": 0.09}}}, "agreement": "r²SCAN, r²SCAN+rVV10, PBEsol and RPBE put the static solution energy from H₂ gas from -0.32 to 0.04 eV, a spread of 300% of r²SCAN's value, and differ on its sign.", "log₁₀ of the solubility in this form": {"under H₂": {"100 °C": {"r²SCAN": -2.5, "r²SCAN+rVV10": -2.0, "PBEsol": 0.2, "RPBE": -4.6}, "400 °C": {"r²SCAN": -3.2, "r²SCAN+rVV10": -3.0, "PBEsol": -1.7, "RPBE": -4.4}, "800 °C": {"r²SCAN": -3.5, "r²SCAN+rVV10": -3.4, "PBEsol": -2.6, "RPBE": -4.3}}}, "r²SCAN's lowest form": {"form": "The guest lies 1.73 Å from the nearest site, which is one of Ni.", "guest's nearest atoms' distances, Å": {"Ni": [1.76, 1.76, 1.76, 1.76, 1.76, 1.76]}, "guest's Bader charge, e": -0.21, "guest's Bader volume, Å³": 2.4, "quanta of the guest's vibrations, meV": [126, 126, 126], "relaxation volume, Å³": 2.3, "strain energy of the fixed cell, eV": 0.0, "atoms around the guest (x y z from it, Å)": "Ni 0.00 0.00 -1.76; Ni 0.00 -1.76 0.00; Ni -1.76 0.00 0.00; Ni 1.76 0.00 0.00; Ni 0.00 1.76 0.00; Ni 0.00 0.00 1.76; Si -1.75 -1.75 -1.75; Si 1.75 -1.75 -1.75; Si -1.75 1.75 -1.75; Si 1.75 1.75 -1.75; Si -1.75 -1.75 1.75; Si 1.75 -1.75 1.75; Si -1.75 1.75 1.75; Si 1.75 1.75 1.75"}}, "at the Ni vacancy": {"lone vacancy's formation energy, eV": {"r²SCAN+rVV10": 1.67, "PBEsol": 1.72, "RPBE": 1.45}, "solution energy, with the making of the vacancy, eV": {"from H₂ gas": {"static": {"r²SCAN": 1.0, "r²SCAN+rVV10": 1.05, "PBEsol": 0.97, "RPBE": 1.09}, "with zero-point energies": {"r²SCAN": 1.04, "r²SCAN+rVV10": 1.09, "PBEsol": 1.01, "RPBE": 1.13}}}, "binding energy, eV": {"static": {"r²SCAN": 0.46, "r²SCAN+rVV10": 0.47, "PBEsol": 0.43, "RPBE": 0.4}, "with zero-point energies": {"r²SCAN": 0.47, "r²SCAN+rVV10": 0.48, "PBEsol": 0.44, "RPBE": 0.41}}, "log₁₀ of the vacancies per host atom that would trap half of the guests": {"100 °C": {"r²SCAN": -7.3, "r²SCAN+rVV10": -7.4, "PBEsol": -6.9, "RPBE": -6.5}, "400 °C": {"r²SCAN": -4.5, "r²SCAN+rVV10": -4.5, "PBEsol": -4.2, "RPBE": -4.1}, "800 °C": {"r²SCAN": -3.2, "r²SCAN+rVV10": -3.2, "PBEsol": -3.0, "RPBE": -2.9}}, "in r²SCAN": {"form": "The guest lies 1.52 Å from the nearest site, which is one of Ni. Site with no atom of its own within 0.7 Å: Ni (1.5 Å from the guest).", "guest's nearest atoms' distances, Å": {"Ni": [1.74, 1.74, 1.74, 1.74, 1.92]}, "guest's Bader charge, e": -0.19, "guest's Bader volume, Å³": 3.2, "quanta of the guest's vibrations, meV": [83, 134, 134], "relaxation volume, Å³": -1.7, "strain energy of the fixed cell, eV": 0.0, "atoms around the guest (x y z from it, Å)": "Ni 0.00 -1.73 0.15; Ni -1.73 0.00 0.15; Ni 1.73 0.00 0.15; Ni 0.00 1.73 0.15; Ni 0.00 0.00 1.92; Si -1.75 -1.75 -1.54; Si 1.75 -1.75 -1.54; Si -1.75 1.75 -1.54; Si 1.75 1.75 -1.54; Si -1.74 -1.74 1.95; Si 1.74 -1.74 1.95; Si -1.74 1.74 1.95; Si 1.74 1.74 1.95"}}, "at the Si vacancy": {"lone vacancy's formation energy, eV": {"r²SCAN+rVV10": 3.87, "PBEsol": 4.1, "RPBE": 3.37}, "solution energy, with the making of the vacancy, eV": {"from H₂ gas": {"static": {"r²SCAN+rVV10": 3.34, "PBEsol": 3.44, "RPBE": 3.12}, "with zero-point energies": {"r²SCAN": 3.3, "r²SCAN+rVV10": 3.41, "PBEsol": 3.51, "RPBE": 3.18}}}, "binding energy, eV": {"static": {"r²SCAN+rVV10": 0.37, "PBEsol": 0.33, "RPBE": 0.29}, "with zero-point energies": {"r²SCAN": 0.34, "r²SCAN+rVV10": 0.37, "PBEsol": 0.32, "RPBE": 0.28}}, "log₁₀ of the vacancies per host atom that would trap half of the guests": {"100 °C": {"r²SCAN": -6.1, "r²SCAN+rVV10": -6.4, "PBEsol": -5.8, "RPBE": -5.3}, "400 °C": {"r²SCAN": -4.1, "r²SCAN+rVV10": -4.2, "PBEsol": -3.9, "RPBE": -3.6}, "800 °C": {"r²SCAN": -3.1, "r²SCAN+rVV10": -3.2, "PBEsol": -3.0, "RPBE": -2.8}}, "in r²SCAN": {"form": "The guest lies 1.12 Å from the nearest site, which is one of Si. Site with no atom of its own within 0.7 Å: Si (1.1 Å from the guest).", "guest's nearest atoms' distances, Å": {"Ni": [1.66, 1.66, 1.66]}, "guest's Bader charge, e": -0.17, "guest's Bader volume, Å³": 3.8, "quanta of the guest's vibrations, meV": [132, 132, 132], "relaxation volume, Å³": -1.7, "strain energy of the fixed cell, eV": 0.0, "atoms around the guest (x y z from it, Å)": "Ni 1.07 1.07 -0.67; Ni 1.07 -0.67 1.07; Ni -0.67 1.07 1.07; Ni -2.39 1.09 -0.65; Ni 1.09 -2.39 -0.65; Ni -2.39 -0.65 1.09; Ni -0.65 -2.39 1.09; Ni 1.09 -0.65 -2.39; Ni -0.65 1.09 -2.39; Si 2.79 -0.65 -0.65; Si -0.65 2.79 -0.65; Si -0.65 -0.65 2.79; Ni 2.82 1.08 1.08; Ni 1.08 2.82 1.08; Ni 1.08 1.08 2.82; Ni -2.38 -2.38 -0.65; Ni -2.38 -0.65 -2.38; Ni -0.65 -2.38 -2.38"}}}, "run_times": ["a perfect crystal, relaxed in r²SCAN in VASP, 4 runs (1 to 4 atoms): 64 to 166 s each on 32 vCPUs (AMD EPYC, Intel Xeon).", "a perfect crystal, relaxed in PBEsol in VASP, 3 runs (1 to 4 atoms): 35 to 103 s each on 32 vCPUs (AMD EPYC, Intel Xeon).", "a perfect crystal, relaxed in RPBE in VASP, 3 runs (1 to 4 atoms): 33 to 78 s each on 32 vCPUs (AMD EPYC, Intel Xeon).", "a perfect crystal, relaxed in r²SCAN+rVV10 in VASP, 3 runs (1 to 4 atoms): 77 to 178 s each on 32 vCPUs (AMD EPYC, Intel Xeon).", "a reference gas, relaxed in r²SCAN in VASP, with its vibrations (2 atoms): 197 s on 16 vCPUs (AMD EPYC).", "a reference gas, relaxed in PBEsol in VASP, with its vibrations (2 atoms): 195 s on 16 vCPUs (AMD EPYC).", "a reference gas, relaxed in RPBE in VASP, with its vibrations (2 atoms): 90 s on 16 vCPUs (AMD EPYC).", "a reference gas, relaxed in r²SCAN+rVV10 in VASP, with its vibrations (2 atoms): 550 s on 16 vCPUs (AMD EPYC).", "single points in r²SCAN and r²SCAN+rVV10 in VASP, with Bader charges by critic2, and r²SCAN's levels on the fine mesh, 7 runs (107 to 109 atoms): 1,628 to 3,112 s each on 32 vCPUs (AMD EPYC, Intel Xeon).", "a PBEsol single point in VASP, on the coarse mesh, 7 runs (107 to 109 atoms): 385 to 871 s each on 16 vCPUs (AMD EPYC, Intel Xeon).", "a RPBE single point in VASP, on the coarse mesh, 7 runs (107 to 109 atoms): 456 to 944 s each on 16 vCPUs (AMD EPYC, Intel Xeon).", "a search for forms and paths with the learned potential PET-MAD-S 1.6, which only proposes structures (109 atoms): 655 s on 8 vCPUs (AMD EPYC).", "a search for forms and paths with the learned potential PET-OMat-S 1.0, which only proposes structures (109 atoms): 705 s on 8 vCPUs (AMD EPYC).", "the choice of the next runs, with any further paths from the learned potential PET-MAD-S 1.6, 4 runs: 2 to 3 s each on 4 vCPUs (AMD EPYC).", "a r²SCAN single point in VASP, to screen a proposed structure, 17 runs (107 to 109 atoms): 458 to 2,239 s each on 16 vCPUs (AMD EPYC, Intel Xeon).", "a r²SCAN relaxation in VASP, with the guest's force constants, 3 runs (108 to 109 atoms): 1,233 to 2,060 s each on 32 vCPUs (AMD EPYC, Intel Xeon).", "a r²SCAN search for a saddle in VASP, with the guest's force constants and a descent to its ends, 2 runs (109 atoms): 3,619 to 3,863 s each on 32 vCPUs (Intel Xeon).", "PBEsol single points in VASP, with and without spin, 4 runs (108 to 109 atoms): 1,184 to 2,468 s each on 16 vCPUs (AMD EPYC, Intel Xeon).", "a search for single sites' forms with the learned potential PET-MAD-S 1.6, which only proposes structures, 2 runs (107 atoms): 235 to 257 s each on 4 vCPUs (Intel Xeon).", "a search for single sites' forms with the learned potential PET-OMat-S 1.0, which only proposes structures, 2 runs (107 atoms): 133 to 168 s each on 4 vCPUs (AMD EPYC, Intel Xeon).", "a r²SCAN relaxation in VASP, 2 runs (107 atoms): 927 to 1,092 s each on 32 vCPUs (AMD EPYC).", "a search for the guest's forms at a vacancy with the learned potential PET-MAD-S 1.6, which only proposes structures, 4 runs (108 atoms): 190 to 351 s each on 8 vCPUs (AMD EPYC, Intel Xeon).", "a search for the guest's forms at a vacancy with the learned potential PET-OMat-S 1.0, which only proposes structures, 2 runs (108 atoms): 154 to 175 s each on 8 vCPUs (AMD EPYC)."]}